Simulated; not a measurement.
{"formula": "Ti8Ir7Al15", "space_group": "Imm2", "property": "orbital make-up of the electronic states", "method": {"name": "r²SCAN, with Löwdin's projections of the states", "program": "our DFT code", "known_error": "In our tests on 61 crystals, our DFT code and VASP agreed within 0.05 eV on a centre and 1 point on a share nine times in ten, but another choice of orbitals often changes a share by 10 to 60% of itself, and typically moves a centre by 0.1 eV, or by 0.3 for an early metal's d and 0.7 for a metal's p."}, "notes": ["Our DFT code projects the states on free atoms' orbitals, made orthogonal by Löwdin's method, and our own script averages over energy, so counts and shares are approximate.", "A shell's centre is the mean energy of the middle 80% of its filled states, over all its element's atoms, and its marks are the means around their 10% and 90% points. Its count includes its share of the bonds, so a formally empty shell has one too.", "Energies are from the Fermi level, and states are counted down to −12 eV, or −17 for Ti 3d and Al 3p. A shell may have gaps between its marks, so its centre is a mean and needn't be a level. Weight in a distant band can pull a mark far out, and the centre too.", "Densities of states are of both spins, and are converged to about 5%, except beside narrow peaks and in dips. Those at the Fermi level are averaged over about 0.1 eV, so beside a steep edge they take in its tail.", "The rest of the states lies in shells that aren't named, such as most elements' outer s, or in no orbital, as between the atoms. Most metals' empty p shells aren't projected on, so their neighbours' counts and shares take in part of that weight.", "These states are calculated without spin–orbit coupling, which would split Ir 5d."], "values": {"filled_shells": {"Ti 3d": {"electrons_per_atom": 3.0, "centre_eV": -1.78, "lower_mark_eV": -4.8, "upper_mark_eV": -0.2}, "Ir 5d": {"electrons_per_atom": 8.1, "centre_eV": -3.49, "lower_mark_eV": -5.3, "upper_mark_eV": -1.6}, "Al 3p": {"electrons_per_atom": 2.3, "centre_eV": -3.68, "lower_mark_eV": -7.5, "upper_mark_eV": -0.9}}, "states_at_the_fermi_level_per_eV_per_atom": 0.53, "mean_states_per_eV_per_atom_in_ranges_from_the_fermi_level": {"−1.5 to 0 eV": 0.61, "−0.3 to 0 eV": 0.65, "0 to 0.3 eV": 0.22, "0 to 1.5 eV": 0.56}, "shares_at_the_fermi_level_percent": {"Ti 3d": 55, "Al 3p": 21, "Ir 5d": 15, "the rest": 9}, "states_at_the_fermi_level_per_eV_per_atom_of_its_element": {"Ti 3d": 1.09, "Ir 5d": 0.33, "Al 3p": 0.23}}, "structure": {"cell": {"a": 8.598, "b": 8.622, "c": 12.168}, "sites": [["Ti", "2a", 0, 0, 0], ["Ti", "2a", 0, 0, 0.424], ["Ti", "4c", 0.2439, 0, 0.5962], ["Ti", "8e", 0.2132, 0.2114, 0.2212], ["Ir", "2a", 0, 0, 0.7162], ["Ir", "2b", 0, 0.5, 0.2142], ["Ir", "2b", 0, 0.5, 0.7165], ["Ir", "8e", 0.2501, 0.2518, 0.967], ["Al", "2a", 0, 0, 0.2128], ["Al", "4c", 0.2436, 0, 0.8387], ["Al", "4c", 0.307, 0, 0.0626], ["Al", "4c", 0.3117, 0, 0.3716], ["Al", "4d", 0, 0.2421, 0.8387], ["Al", "4d", 0, 0.2439, 0.5953], ["Al", "4d", 0, 0.3029, 0.0639], ["Al", "4d", 0, 0.312, 0.372]], "relaxed_in": "r²SCAN", "starting_structure": "a guess, made by putting other elements into another crystal's structure, and relaxing or resizing it with learned potentials"}, "ground_state": {"method": "r²SCAN", "program": "our DFT code", "energy_above_hull_meV_per_atom": 0, "magnetic_order": "none"}, "notes_on_the_results": {"notes": ["Within 1.5 eV of the Fermi level the density of states, per eV and atom and averaged over about 0.1 eV, is highest (1.01) at +1.00 eV. Within 1.5 eV of the Fermi level it is lowest (0.095) at +0.25 eV."]}, "run_times": {"this_property": ["Our DFT code, r²SCAN single point with density of states (30 atoms, 6×6×6 k-mesh, 11×11×11 k-mesh for the density of states): 3.2 min on 16 vCPUs (AMD EPYC)."]}}